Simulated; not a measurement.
{"series": "Adsorption of trimethylsilyl compounds, Me3SiX, on Si(110), with one H on each top Si atom", "what_changes": "the group X", "about": "These values are gathered from the members' own records, and the series may have further members that aren't given here. A pair of members is compared in the methods that have both. The methods disagree on it if two put it in opposite orders, each by more than any stated margin, and it's otherwise too close to tell if one is within that margin. Signs are counted likewise. A percentage is null where the mean size is within the margin. Agreement between methods doesn't show that they're right.", "quantities": [{"quantity": "adsorption energy, in eV", "methods_and_checks": ["Plane-wave PAW DFT, with one adsorbate in a periodic slab's cell. A learned potential proposed the poses, r²SCAN+rVV10 relaxed the best, and the other functionals took its lowest structure, which they relaxed again on metals and left as it was elsewhere, so another form may be lower in them. Each value is for the lowest structure found in which the adsorbate stays whole, counted from the clean slab and the free adsorbate, and is negative for binding. A member that reacted in every start, or in effect in its lowest structure, is missing. Reactions weren't searched for and no barrier was calculated, so a member with no remark on a lower product may be only metastable too. Members can also differ in their cell, as each one's coverage shows, and unlike surfaces in their slab's thickness and in how fully they're ended."], "members": [{"member": "SiHMe3", "note": "0.8 per nm²; no bond to the surface; its class is unchecked against measurements", "r²SCAN+rVV10": -0.27, "rev-vdW-DF2": -0.28, "RPBE-D3": -0.29, "HSE06-D3": -0.36, "ωB97M-V": -0.33}, {"member": "SiMe4", "note": "0.8 per nm²; no bond to the surface; its class is unchecked against measurements", "r²SCAN+rVV10": -0.28, "rev-vdW-DF2": -0.29, "RPBE-D3": -0.3, "HSE06-D3": -0.37, "ωB97M-V": -0.34}, {"member": "SiMe3Cl", "note": "0.8 per nm²; no bond to the surface; its class is unchecked against measurements", "r²SCAN+rVV10": -0.3, "rev-vdW-DF2": -0.31, "RPBE-D3": -0.31, "HSE06-D3": -0.4, "ωB97M-V": -0.37}, {"member": "SiMe3(NMe2)", "note": "0.8 per nm²; no bond to the surface; its class is unchecked against measurements", "r²SCAN+rVV10": -0.42, "rev-vdW-DF2": -0.44, "RPBE-D3": -0.43, "HSE06-D3": -0.53, "ωB97M-V": -0.53}, {"member": "SiMe3(NHSiMe3)", "note": "0.8 per nm²; no bond to the surface; its class is unchecked against measurements", "r²SCAN+rVV10": -0.44, "rev-vdW-DF2": -0.46, "RPBE-D3": -0.47, "HSE06-D3": -0.59, "ωB97M-V": -0.54}], "agreement": {"margin": 0.05, "all methods": {"on_each_member's_sign": {"agree": 5, "disagree": 0}, "on_each_pair's_order": {"agree": 6, "disagree": 0, "too_close_to_tell": 4}}, "rev-vdW-DF2 against r²SCAN+rVV10": {"on_each_member's_sign": {"agree": 5, "disagree": 0}, "on_each_pair's_order": {"agree": 6, "disagree": 0, "too_close_to_tell": 4}, "mean_difference": -0.014, "mean_absolute_difference_as_percent_of_the_mean_size": 4.1, "mean_absolute_difference_in_changes_between_members_as_percent_of_their_mean_size": 6.3}, "RPBE-D3 against r²SCAN+rVV10": {"on_each_member's_sign": {"agree": 5, "disagree": 0}, "on_each_pair's_order": {"agree": 6, "disagree": 0, "too_close_to_tell": 4}, "mean_difference": -0.018, "mean_absolute_difference_as_percent_of_the_mean_size": 5.3, "mean_absolute_difference_in_changes_between_members_as_percent_of_their_mean_size": 10.4}, "HSE06-D3 against r²SCAN+rVV10": {"on_each_member's_sign": {"agree": 5, "disagree": 0}, "on_each_pair's_order": {"agree": 6, "disagree": 0, "too_close_to_tell": 4}, "mean_difference": -0.108, "mean_absolute_difference_as_percent_of_the_mean_size": 31.6, "mean_absolute_difference_in_changes_between_members_as_percent_of_their_mean_size": 29.2}, "ωB97M-V against r²SCAN+rVV10": {"on_each_member's_sign": {"agree": 5, "disagree": 0}, "on_each_pair's_order": {"agree": 6, "disagree": 0, "too_close_to_tell": 4}, "mean_difference": -0.08, "mean_absolute_difference_as_percent_of_the_mean_size": 23.4, "mean_absolute_difference_in_changes_between_members_as_percent_of_their_mean_size": 29.2}}}]}